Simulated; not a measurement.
{"material": "P6₃/mmc MoS₂(0001) on R-3m SrNiF₆(11-20)", "family": "junctions of semiconductors and insulators", "design": {"substrate": "SrNiF6", "film": "MoS2", "fit": 1}, "method": "One abrupt interface between two stoichiometric slabs in vacuum, at 0 K, with the film strained to the substrate. Indices are on the axes of each space group's standard setting. Each crystal was relaxed beforehand in r²SCAN+rVV10 in VASP. The learned potential PET-MAD ranked its faces and endings, and with D3 chose the arrangement, and but for magnetic metals and some other magnets set the film's thinning and inner displacements and each slab's far face, which DFT holds as they are. r²SCAN+rVV10 in our DFT code (PAW, 480 eV, dipole correction) relaxed up to 6 Å on each side of the interface, and the same atoms of each slab alone, for up to three pairs of endings. The values are those of the pair with the highest work of separation less the cost of its two cuts, which is the potential's less what the bare slabs gain in DFT. Band edges are those of the unstrained bulk crystals in HSE06, plus any spin–orbit shift from r²SCAN in VASP, lined up by the atoms' potentials in each slab's middle, and followed to the interface along any field there.", "check_against_measurements": {"summary": "The valence offsets were compared with published measurements on 103 pairs, whatever face was measured, and the conduction offsets on 40, many of them derived from measured gaps. They were 0.91 and 0.93 eV off (root mean square). Half of the valence offsets were within 0.38 eV, but 19 missed by over 1 eV, and the worst by 3.9 eV. Sorted afterwards, those with a face that is said to be made neutral by a partly filled plane, or with a warning of a field, did no better than predicting no change, and those with a gap of over 6 eV were about 1.2 eV off. The work and the dipole are unchecked. About a fifth of the library was added after this comparison: most of its magnets, ordered alloys and semimetals, every crystal of over 24 atoms, and those with Pr, Nd or a noble gas.", "properties": {"valence offset": {"bar": "missed, with a mean error in a change of 0.92 eV, against a bar of 0.35 and 1.76 for predicting no change", "least_change_taken_as_resolved": "0.95 eV"}, "conduction offset": {"bar": "missed, with a mean error in a change of 0.70 eV, against a bar of 0.35 and 1.42 for predicting no change", "least_change_taken_as_resolved": "0.95 eV"}}}, "warnings": ["Nothing tests how far the two crystals would react in time, or whether this interface could be grown. Other faces, endings or oxygen contents can give very different values."], "caution": "Some of these results are doubtful; see the notes after them.", "substrate": {"formula": "SrNiF6", "space_group": "R-3m", "lattice_lengths_A": [7.042, 7.042, 6.602], "face": "(11-20)", "cells_in_the_ending": 1, "outer_planes_before_relaxing": "F₂, SrNiF₂ at 1.2 Å, F₂ at 2.5 Å", "on_the_relaxed_bare_face": "each element's outermost atom lies at a depth of 0.0 Å for F, 1.2 Å for Ni and 1.4 Å for Sr", "hse06_gap_eV": 3.84, "r2scan_rvv10_gap_without_spin_orbit_coupling_eV": 2.03, "spin_orbit_coupling_included": true, "bare_ionisation_energy_eV": 10.81, "bare_electron_affinity_eV": 6.98}, "film": {"formula": "MoS2", "space_group": "P6_3/mmc", "lattice_lengths_A": [3.175, 3.175, 12.402], "face": "(0001)", "cells_in_the_ending": 1, "outer_planes_before_relaxing": "S, Mo at 1.6 Å", "on_the_relaxed_bare_face": "each element's outermost atom lies at a depth of 0.0 Å for S and 1.5 Å for Mo", "note": "The lattice lengths are the unstrained crystal's, and the bare levels the strained film's.", "hse06_gap_eV": 1.45, "r2scan_rvv10_gap_without_spin_orbit_coupling_eV": 1.01, "spin_orbit_coupling_included": true, "bare_ionisation_energy_eV": 5.79, "bare_electron_affinity_eV": 4.35}, "fit": "9 cells of MoS₂(0001) on 3 of SrNiF₆(11-20), with [4-510] along [2-201], in 80.5 Å² and 252 atoms; the film is strained by +2.6% and −0.1% in the plane and −0.1% along its normal", "values": {"valence_offset_eV": 3.07, "conduction_offset_eV": 0.68, "work_of_separation_J_per_m2": 0.35, "shortest_distance_across_A": 2.83, "interface_dipole_eV": -1.95, "alignment": "staggered (type II), with the lower conduction edge in SrNiF₆ and the higher valence edge in MoS₂"}, "standard_errors": {"valence_offset_eV": 0.2, "conduction_offset_eV": 0.2, "interface_dipole_eV": 0.2}, "definitions": {"valence_offset_eV": "The film's valence edge less the substrate's.", "conduction_offset_eV": "The film's conduction edge less the substrate's.", "work_of_separation_J_per_m2": "The energy to part the interface into two relaxed slabs, with the film still strained.", "shortest_distance_across_A": "The shortest distance between an atom of the substrate and one of the film.", "interface_dipole_eV": "How far joining raises the film's levels against the substrate's, from where a common vacuum level puts them.", "standard_errors": "Rough allowances for tied endings, a field in a slab, charge in r²SCAN's bands or a semimetal's gap on the k-mesh. They aren't statistical, and leave out the method's own error."}, "search": ["the learned potential PET-MAD, with D3's dispersion, relaxed 32 placings, and has a work of separation of 0.59 J/m² for this one", "SrNiF₆ ends, before relaxing and in one cell of its face, in F₂, SrNiF₂ at 1.2 Å, F₂ at 2.5 Å", "MoS₂ ends, before relaxing and in one cell of its face, in S, Mo at 1.6 Å"], "other_endings": [], "bonding": "shortest distance across 2.83 Å (S–F, the film's atom first); contacts within 1.17 times their covalent radii and 0.7 Å of both atoms' shortest: none", "structure": {"cell_A": [[-6.104, 5.806, 0.0], [-7.765, -5.806, 0.0], [0.0, 0.0, 57.6]], "symbols": "F F Sr Ni F F F F F F Sr Ni F F F F F F Sr Ni F F F F F F Sr Ni F F F F F F Sr Ni F F F F F F Sr Ni F F F F F F Sr Ni F F F F F F Sr Ni F F F F F F Sr Ni F F F F F F Sr Ni F F F F F F Sr Ni F F F F F F Sr Ni F F F F F F Sr Ni F F F F F F Sr Ni F F F F F F Sr Ni F F F F F F Sr Ni F F F F F F Sr Ni F F F F F F Sr Ni F F F F S Mo S S Mo S S Mo S S Mo S S Mo S S Mo S S Mo S S Mo S S Mo S S Mo S S Mo S S Mo S S Mo S S Mo S S Mo S S Mo S S Mo S S Mo S S Mo S S Mo S S Mo S S Mo S S Mo S S Mo S S Mo S S Mo S S Mo S S Mo S S Mo S S Mo S S Mo S S Mo S S Mo S S Mo S S Mo S S Mo S", "substrate_atoms": 144, "positions_from_the_learned_potential_A": [[-5.86, 0.7, 6.67], [-3.42, -0.68, 6.69], [-3.89, -2.89, 8.08], [-2.31, 0.01, 7.88], [-7.6, 4.23, 7.85], [-7.75, 1.6, 7.87], [-3.4, -0.64, 9.16], [-5.82, 0.64, 9.14], [-6.57, 3.53, 10.29], [-8.8, 2.3, 10.3], [-4.63, 0.0, 11.49], [-7.68, 2.91, 11.53], [-6.93, 1.3, 11.51], [-2.32, -1.29, 11.52], [-8.81, 2.3, 12.75], [-6.54, 3.51, 12.75], [-5.8, 0.61, 13.81], [-3.45, -0.61, 13.81], [-9.99, 2.9, 15.04], [-2.31, -0.0, 15.04], [-7.68, 4.19, 15.04], [-7.67, 1.62, 15.04], [-3.45, -0.61, 16.27], [-5.8, 0.61, 16.27], [-6.54, 3.51, 17.33], [-8.81, 2.3, 17.33], [-4.62, -0.0, 18.56], [-7.67, 2.9, 18.56], [-6.94, 1.28, 18.56], [-2.31, -1.28, 18.56], [-8.81, 2.3, 19.79], [-6.54, 3.51, 19.79], [-5.8, 0.61, 20.86], [-3.45, -0.61, 20.86], [-9.99, 2.9, 22.01], [-2.31, -0.0, 22.08], [-7.65, 4.2, 22.09], [-7.69, 1.6, 22.1], [-3.42, -0.64, 23.32], [-5.82, 0.63, 23.32], [-6.61, 3.55, 24.53], [-8.76, 2.26, 24.52], [-9.23, -0.02, 25.4], [-7.69, 2.9, 25.79], [-6.82, 1.33, 25.84], [-2.46, -1.33, 25.82], [-8.77, 2.14, 27.01], [-6.64, 3.67, 27.03], [-1.24, 0.7, 6.67], [-12.67, -0.68, 6.69], [-5.37, 2.91, 8.08], [-11.56, 0.01, 7.88], [-10.74, -1.58, 7.85], [-3.13, 1.6, 7.87], [-12.65, -0.64, 9.16], [-1.2, 0.64, 9.14], [-9.71, -2.28, 10.29], [-4.18, 2.3, 10.3], [-0.01, 0.0, 11.49], [-10.82, -2.9, 11.53], [-2.31, 1.3, 11.51], [-11.56, -1.29, 11.52], [-4.19, 2.3, 12.75], [-9.68, -2.3, 12.75], [-1.18, 0.61, 13.81], [-12.69, -0.61, 13.81], [-5.36, 2.9, 15.04], [-11.56, -0.0, 15.04], [-10.82, -1.62, 15.04], [-3.05, 1.62, 15.04], [-12.69, -0.61, 16.27], [-1.18, 0.61, 16.27], [-9.68, -2.3, 17.33], [-4.19, 2.3, 17.33], [-13.87, -0.0, 18.56], [-10.82, -2.9, 18.56], [-2.32, 1.28, 18.56], [-11.55, -1.28, 18.56], [-4.19, 2.3, 19.79], [-9.68, -2.3, 19.79], [-1.18, 0.61, 20.86], [-12.69, -0.61, 20.86], [-5.37, 2.9, 22.0], [-11.55, -0.01, 22.08], [-10.8, -1.61, 22.09], [-3.07, 1.6, 22.11], [-12.66, -0.64, 23.33], [-1.19, 0.62, 23.32], [-9.75, -2.29, 24.5], [-4.18, 2.29, 24.56], [-4.63, -0.01, 25.4], [-10.82, -2.89, 25.8], [-2.25, 1.3, 25.83], [-11.63, -1.29, 25.85], [-4.13, 2.24, 27.06], [-9.68, -2.19, 26.99], [-10.48, 0.7, 6.67], [-8.04, -0.68, 6.69], [-8.51, -2.89, 8.08], [-6.94, 0.01, 7.88], [-6.12, -1.58, 7.85], [-6.27, -4.21, 7.87], [-8.02, -0.64, 9.16], [-10.45, 0.64, 9.14], [-5.09, -2.28, 10.29], [-7.32, -3.51, 10.3], [-9.25, 0.0, 11.49], [-6.2, -2.9, 11.53], [-11.55, 1.3, 11.51], [-6.94, -1.29, 11.52], [-7.33, -3.51, 12.75], [-5.06, -2.3, 12.75], [-10.42, 0.61, 13.81], [-8.07, -0.61, 13.81], [-8.51, -2.9, 15.04], [-6.93, -0.0, 15.04], [-6.2, -1.62, 15.04], [-6.19, -4.19, 15.04], [-8.07, -0.61, 16.27], [-10.42, 0.61, 16.27], [-5.06, -2.3, 17.33], [-7.33, -3.51, 17.33], [-9.25, -0.0, 18.56], [-6.19, -2.9, 18.56], [-11.56, 1.28, 18.56], [-6.93, -1.28, 18.56], [-7.33, -3.51, 19.79], [-5.06, -2.3, 19.79], [-10.42, 0.61, 20.86], [-8.07, -0.61, 20.86], [-8.51, -2.91, 22.01], [-6.93, -0.0, 22.08], [-6.17, -1.61, 22.09], [-6.21, -4.21, 22.11], [-8.04, -0.65, 23.32], [-10.43, 0.62, 23.31], [-5.12, -2.26, 24.48], [-7.3, -3.53, 24.5], [-7.77, -5.8, 25.41], [-6.18, -2.92, 25.75], [-11.45, 1.3, 25.75], [-7.02, -1.33, 25.84], [-7.24, -3.69, 26.98], [-5.08, -2.23, 26.98], [-4.81, 0.91, 50.93], [-5.57, -0.81, 49.38], [-4.81, 0.91, 47.84], [-5.58, -0.82, 44.79], [-4.82, 0.9, 43.24], [-5.58, -0.82, 41.7], [-4.82, 0.89, 38.59], [-5.58, -0.82, 37.04], [-4.82, 0.89, 35.5], [-5.58, -0.82, 32.46], [-4.82, 0.89, 30.92], [-5.58, -0.81, 29.38], [-9.99, -2.96, 50.93], [-2.98, 1.13, 49.38], [-9.99, -2.96, 47.84], [-2.99, 1.12, 44.79], [-10.0, -2.97, 43.24], [-2.99, 1.12, 41.7], [-10.0, -2.98, 38.59], [-2.99, 1.11, 37.04], [-10.0, -2.98, 35.5], [-2.99, 1.12, 32.46], [-10.0, -2.98, 30.91], [-2.98, 1.11, 29.38], [-1.92, -0.38, 50.93], [-8.78, 3.71, 49.38], [-1.92, -0.38, 47.84], [-8.78, 3.7, 44.79], [-1.92, -0.39, 43.24], [-8.78, 3.7, 41.7], [-1.92, -0.4, 38.59], [-8.78, 3.69, 37.04], [-1.92, -0.4, 35.5], [-8.78, 3.69, 32.46], [-1.93, -0.4, 30.92], [-8.78, 3.7, 29.37], [-7.4, -1.03, 50.93], [-8.16, -2.74, 49.38], [-7.4, -1.03, 47.84], [-8.17, -2.75, 44.79], [-7.41, -1.04, 43.24], [-8.16, -2.75, 41.7], [-7.41, -1.04, 38.59], [-8.16, -2.76, 37.04], [-7.41, -1.04, 35.5], [-8.17, -2.76, 32.46], [-7.41, -1.05, 30.92], [-8.17, -2.75, 29.38], [-7.09, -4.25, 50.93], [-6.19, 5.64, 49.38], [-7.09, -4.25, 47.84], [-6.19, 5.63, 44.79], [-7.1, -4.26, 43.24], [-6.19, 5.63, 41.7], [-7.1, -4.27, 38.59], [-6.19, 5.63, 37.04], [-7.1, -4.27, 35.5], [-6.19, 5.63, 32.45], [-7.1, -4.26, 30.91], [-6.19, 5.64, 29.37], [-5.12, 4.13, 50.93], [-5.88, 2.42, 49.38], [-5.12, 4.13, 47.84], [-5.89, 2.41, 44.79], [-5.13, 4.12, 43.24], [-5.89, 2.41, 41.7], [-5.13, 4.12, 38.59], [-5.89, 2.4, 37.04], [-5.13, 4.12, 35.5], [-5.89, 2.41, 32.46], [-5.13, 4.11, 30.91], [-5.88, 2.39, 29.37], [-4.5, -2.32, 50.93], [-11.36, 1.77, 49.38], [-4.51, -2.32, 47.84], [-11.37, 1.76, 44.79], [-4.51, -2.33, 43.24], [-11.37, 1.76, 41.7], [-4.51, -2.33, 38.59], [-11.37, 1.76, 37.04], [-4.51, -2.33, 35.5], [-11.37, 1.76, 32.46], [-4.51, -2.34, 30.91], [-11.37, 1.76, 29.37], [-10.3, 0.26, 50.93], [-11.06, -1.45, 49.38], [-10.3, 0.26, 47.84], [-11.06, -1.46, 44.79], [-10.31, 0.25, 43.24], [-11.06, -1.46, 41.7], [-10.31, 0.25, 38.59], [-11.06, -1.47, 37.04], [-10.31, 0.25, 35.5], [-11.07, -1.47, 32.46], [-10.32, 0.24, 30.91], [-11.07, -1.47, 29.37], [-7.71, 2.2, 50.93], [-8.47, 0.48, 49.38], [-7.71, 2.2, 47.84], [-8.47, 0.47, 44.79], [-7.72, 2.19, 43.24], [-8.47, 0.47, 41.7], [-7.72, 2.18, 38.59], [-8.47, 0.47, 37.04], [-7.72, 2.18, 35.5], [-8.48, 0.47, 32.45], [-7.72, 2.19, 30.9], [-8.48, 0.46, 29.37]], "relaxed_positions_A": [[-5.86, 0.7, 6.67], [-3.42, -0.68, 6.69], [-3.89, -2.89, 8.08], [-2.31, 0.01, 7.88], [-7.6, 4.23, 7.85], [-7.75, 1.6, 7.87], [-3.4, -0.64, 9.16], [-5.82, 0.64, 9.14], [-6.57, 3.53, 10.29], [-8.8, 2.3, 10.3], [-4.63, 0.0, 11.49], [-7.68, 2.91, 11.53], [-6.93, 1.3, 11.51], [-2.32, -1.29, 11.52], [-8.81, 2.3, 12.75], [-6.54, 3.51, 12.75], [-5.8, 0.61, 13.81], [-3.45, -0.61, 13.81], [-9.99, 2.9, 15.04], [-2.31, 0.0, 15.04], [-7.68, 4.19, 15.04], [-7.67, 1.62, 15.04], [-3.45, -0.61, 16.27], [-5.8, 0.61, 16.27], [-6.54, 3.51, 17.33], [-8.81, 2.3, 17.33], [-4.62, 0.0, 18.56], [-7.67, 2.9, 18.56], [-6.94, 1.28, 18.56], [-2.31, -1.28, 18.56], [-8.81, 2.3, 19.79], [-6.54, 3.51, 19.79], [-5.8, 0.61, 20.86], [-3.45, -0.61, 20.86], [-9.98, 2.9, 22.07], [-2.31, -0.0, 22.08], [-7.67, 4.19, 22.09], [-7.68, 1.61, 22.09], [-3.43, -0.63, 23.31], [-5.81, 0.62, 23.31], [-6.59, 3.55, 24.47], [-8.76, 2.24, 24.45], [-9.23, -0.02, 25.44], [-7.69, 2.9, 25.72], [-6.84, 1.32, 25.76], [-2.44, -1.33, 25.74], [-8.77, 2.16, 26.91], [-6.63, 3.64, 26.94], [-1.24, 0.7, 6.67], [-12.67, -0.68, 6.69], [-5.37, 2.91, 8.08], [-11.56, 0.01, 7.88], [-10.74, -1.58, 7.85], [-3.13, 1.6, 7.87], [-12.65, -0.64, 9.16], [-1.2, 0.64, 9.14], [-9.71, -2.28, 10.29], [-4.18, 2.3, 10.3], [-0.01, 0.0, 11.49], [-10.82, -2.9, 11.53], [-2.31, 1.3, 11.51], [-11.56, -1.29, 11.52], [-4.19, 2.3, 12.75], [-9.68, -2.3, 12.75], [-1.18, 0.61, 13.81], [-12.69, -0.61, 13.81], [-5.36, 2.9, 15.04], [-11.56, 0.0, 15.04], [-10.82, -1.62, 15.04], [-3.05, 1.62, 15.04], [-12.69, -0.61, 16.27], [-1.18, 0.61, 16.27], [-9.68, -2.3, 17.33], [-4.19, 2.3, 17.33], [-13.87, 0.0, 18.56], [-10.82, -2.9, 18.56], [-2.32, 1.28, 18.56], [-11.55, -1.28, 18.56], [-4.19, 2.3, 19.79], [-9.68, -2.3, 19.79], [-1.18, 0.61, 20.86], [-12.69, -0.61, 20.86], [-5.36, 2.9, 22.08], [-11.55, -0.0, 22.07], [-10.81, -1.62, 22.08], [-3.06, 1.61, 22.09], [-12.67, -0.63, 23.32], [-1.19, 0.62, 23.31], [-9.72, -2.29, 24.45], [-4.17, 2.28, 24.47], [-4.63, -0.0, 25.44], [-10.82, -2.9, 25.72], [-2.26, 1.29, 25.75], [-11.61, -1.29, 25.75], [-4.16, 2.25, 26.94], [-9.69, -2.23, 26.91], [-10.48, 0.7, 6.67], [-8.04, -0.68, 6.69], [-8.51, -2.89, 8.08], [-6.94, 0.01, 7.88], [-6.12, -1.58, 7.85], [-6.27, -4.21, 7.87], [-8.02, -0.64, 9.16], [-10.45, 0.64, 9.14], [-5.09, -2.28, 10.29], [-7.32, -3.51, 10.3], [-9.25, 0.0, 11.49], [-6.2, -2.9, 11.53], [-11.55, 1.3, 11.51], [-6.94, -1.29, 11.52], [-7.33, -3.51, 12.75], [-5.06, -2.3, 12.75], [-10.42, 0.61, 13.81], [-8.07, -0.61, 13.81], [-8.51, -2.9, 15.04], [-6.93, 0.0, 15.04], [-6.2, -1.62, 15.04], [-6.19, -4.19, 15.04], [-8.07, -0.61, 16.27], [-10.42, 0.61, 16.27], [-5.06, -2.3, 17.33], [-7.33, -3.51, 17.33], [-9.25, 0.0, 18.56], [-6.19, -2.9, 18.56], [-11.56, 1.28, 18.56], [-6.93, -1.28, 18.56], [-7.33, -3.51, 19.79], [-5.06, -2.3, 19.79], [-10.42, 0.61, 20.86], [-8.07, -0.61, 20.86], [-8.5, -2.91, 22.07], [-6.93, -0.0, 22.07], [-6.19, -1.62, 22.08], [-6.2, -4.2, 22.09], [-8.05, -0.63, 23.31], [-10.43, 0.61, 23.31], [-5.1, -2.26, 24.44], [-7.29, -3.54, 24.45], [-7.77, -5.81, 25.45], [-6.17, -2.92, 25.7], [-11.46, 1.29, 25.7], [-7.0, -1.33, 25.76], [-7.25, -3.66, 26.91], [-5.07, -2.24, 26.9], [-4.83, 0.89, 50.99], [-5.59, -0.83, 49.45], [-4.83, 0.89, 47.9], [-5.6, -0.83, 44.85], [-4.84, 0.88, 43.31], [-5.6, -0.83, 41.76], [-4.84, 0.88, 38.65], [-5.6, -0.84, 37.11], [-4.84, 0.88, 35.56], [-5.58, -0.82, 32.49], [-4.82, 0.9, 30.96], [-5.58, -0.8, 29.41], [-10.01, -2.98, 50.99], [-3.0, 1.11, 49.45], [-10.01, -2.98, 47.9], [-3.01, 1.1, 44.85], [-10.02, -2.99, 43.31], [-3.01, 1.1, 41.76], [-10.02, -2.99, 38.65], [-3.01, 1.1, 37.11], [-10.02, -2.99, 35.56], [-2.99, 1.12, 32.49], [-10.0, -2.97, 30.95], [-2.99, 1.12, 29.41], [-1.94, -0.4, 50.99], [-8.8, 3.69, 49.45], [-1.94, -0.4, 47.9], [-8.8, 3.68, 44.85], [-1.94, -0.41, 43.31], [-8.8, 3.68, 41.76], [-1.94, -0.41, 38.65], [-8.8, 3.68, 37.11], [-1.94, -0.41, 35.56], [-8.79, 3.7, 32.49], [-1.93, -0.39, 30.95], [-8.79, 3.71, 29.41], [-7.42, -1.05, 50.99], [-8.18, -2.76, 49.45], [-7.42, -1.04, 47.9], [-8.18, -2.77, 44.85], [-7.43, -1.06, 43.31], [-8.18, -2.77, 41.76], [-7.43, -1.06, 38.65], [-8.18, -2.77, 37.11], [-7.43, -1.06, 35.56], [-8.17, -2.75, 32.49], [-7.42, -1.04, 30.95], [-8.18, -2.74, 29.42], [-7.11, -4.27, 50.99], [-6.21, 5.63, 49.45], [-7.11, -4.27, 47.9], [-6.21, 5.62, 44.85], [-7.12, -4.28, 43.31], [-6.21, 5.62, 41.76], [-7.12, -4.28, 38.65], [-6.21, 5.61, 37.11], [-7.12, -4.28, 35.56], [-6.19, 5.64, 32.48], [-7.1, -4.25, 30.95], [-6.2, 5.64, 29.4], [-5.14, 4.11, 50.99], [-5.9, 2.4, 49.45], [-5.14, 4.12, 47.9], [-5.91, 2.39, 44.85], [-5.15, 4.11, 43.31], [-5.91, 2.39, 41.76], [-5.15, 4.1, 38.65], [-5.9, 2.39, 37.11], [-5.15, 4.1, 35.56], [-5.9, 2.41, 32.49], [-5.14, 4.12, 30.94], [-5.88, 2.4, 29.41], [-4.52, -2.34, 50.99], [-11.38, 1.75, 49.45], [-4.53, -2.33, 47.9], [-11.39, 1.75, 44.85], [-4.53, -2.35, 43.31], [-11.39, 1.75, 41.76], [-4.53, -2.35, 38.65], [-11.39, 1.74, 37.11], [-4.53, -2.35, 35.56], [-11.38, 1.77, 32.48], [-4.51, -2.32, 30.94], [-11.37, 1.77, 29.4], [-10.32, 0.24, 50.99], [-11.08, -1.47, 49.45], [-10.32, 0.25, 47.9], [-11.08, -1.48, 44.85], [-10.33, 0.23, 43.31], [-11.08, -1.48, 41.76], [-10.33, 0.23, 38.65], [-11.08, -1.48, 37.11], [-10.33, 0.23, 35.56], [-11.07, -1.46, 32.49], [-10.32, 0.25, 30.95], [-11.08, -1.46, 29.41], [-7.73, 2.18, 50.99], [-8.49, 0.46, 49.45], [-7.73, 2.18, 47.9], [-8.49, 0.46, 44.85], [-7.74, 2.17, 43.31], [-8.49, 0.46, 41.76], [-7.74, 2.17, 38.65], [-8.49, 0.45, 37.11], [-7.74, 2.17, 35.56], [-8.48, 0.48, 32.48], [-7.72, 2.19, 30.94], [-8.48, 0.47, 29.4]], "largest_force_eV_per_A": 0.02}, "notes_on_the_results": {"warnings": ["In r²SCAN's narrower gaps the two crystals' bands overlap, so charge that passes between them may make the offsets too small."]}, "run_times": ["structure search with the learned potential PET-MAD and D3 (252 atoms): 1,050 s on 16 vCPUs (AMD EPYC).", "r²SCAN+rVV10 potentials and edges of a bulk crystal in our DFT code, 2 runs (6 to 8 atoms): 5 to 7 s each on 16 vCPUs (AMD EPYC, Intel Xeon).", "HSE06 band edges of a bulk crystal in our DFT code, 2 runs (6 to 8 atoms): 6 to 7 s each on 16 vCPUs (AMD EPYC).", "r²SCAN+rVV10 relaxation of a slab in our DFT code, 3 runs (108 to 252 atoms): 64 to 961 s each on 16 vCPUs (AMD EPYC).", "r²SCAN+rVV10 single point of a slab in our DFT code, 3 runs (108 to 252 atoms): 47 to 471 s each on 16 vCPUs (AMD EPYC)."]}